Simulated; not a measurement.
{"material": "Fm-3m Xe(100) on R-3c FeBO₃(10-11)", "family": "junctions of semiconductors and insulators", "design": {"substrate": "FeBO3", "film": "Xe", "fit": 1}, "method": "One abrupt interface between two stoichiometric slabs in vacuum, at 0 K, with the film strained to the substrate. Indices are on the axes of each space group's standard setting. Each crystal was relaxed beforehand in r²SCAN+rVV10 in VASP. The learned potential PET-MAD ranked its faces and endings, and with D3 chose the arrangement, and but for magnetic metals and some other magnets set the film's thinning and inner displacements and each slab's far face, which DFT holds as they are. r²SCAN+rVV10 in our DFT code (PAW, 480 eV, dipole correction) relaxed up to 6 Å on each side of the interface, and the same atoms of each slab alone, for up to three pairs of endings. The values are those of the pair with the highest work of separation less the cost of its two cuts, which is the potential's less what the bare slabs gain in DFT. Band edges are those of the unstrained bulk crystals in HSE06, plus any spin–orbit shift from r²SCAN in VASP, lined up by the atoms' potentials in each slab's middle, and followed to the interface along any field there.", "check_against_measurements": {"summary": "The valence offsets were compared with published measurements on 103 pairs, whatever face was measured, and the conduction offsets on 40, many of them derived from measured gaps. They were 0.91 and 0.93 eV off (root mean square). Half of the valence offsets were within 0.38 eV, but 19 missed by over 1 eV, and the worst by 3.9 eV. Sorted afterwards, those with a face that is said to be made neutral by a partly filled plane, or with a warning of a field, did no better than predicting no change, and those with a gap of over 6 eV were about 1.2 eV off. The work and the dipole are unchecked. About a fifth of the library was added after this comparison: most of its magnets, ordered alloys and semimetals, every crystal of over 24 atoms, and those with Pr, Nd or a noble gas.", "properties": {"valence offset": {"bar": "missed, with a mean error in a change of 0.92 eV, against a bar of 0.35 and 1.76 for predicting no change", "least_change_taken_as_resolved": "0.95 eV"}, "conduction offset": {"bar": "missed, with a mean error in a change of 0.70 eV, against a bar of 0.35 and 1.42 for predicting no change", "least_change_taken_as_resolved": "0.95 eV"}}}, "known_limit": "Our DFT code often warns that a k-mesh, which is shifted off Γ, lacks the crystal's symmetry. For 107 bulk crystals with that warning, the HSE06 gaps were within 0.1 eV of VASP's. Its effect on the slabs is untested.", "warnings": ["HSE06 can miss a magnet's gap by over 1 eV. It makes those of iron(III)'s and chromium(III)'s oxides too wide, and those of manganese(II)'s compounds too narrow.", "Nothing tests how far the two crystals would react in time, or whether this interface could be grown. Other faces, endings or oxygen contents can give very different values."], "caution": "Some of these results are doubtful; see the notes after them.", "substrate": {"formula": "FeBO3", "space_group": "R-3c", "lattice_lengths_A": [4.614, 4.614, 14.378], "face": "(10-11)", "cells_in_the_ending": 2, "outer_planes_before_relaxing": "FeO₂, B₂O₂ at 1.2 Å, Fe₂O₂ at 2.0 Å, O₂ at 2.3 Å", "on_the_relaxed_bare_face": "each element's outermost atom lies at a depth of 0.0 Å for O, 0.4 Å for Fe and 1.0 Å for B", "space_group_note": "The group is that without the spins. The cell was relaxed in a magnetic order of lower symmetry.", "hse06_gap_eV": 3.73, "r2scan_rvv10_gap_without_spin_orbit_coupling_eV": 1.78, "spin_orbit_coupling_included": false, "bare_ionisation_energy_eV": 8.07, "bare_electron_affinity_eV": 4.34}, "film": {"formula": "Xe", "space_group": "Fm-3m", "lattice_lengths_A": [6.121, 6.121, 6.121], "face": "(100)", "cells_in_the_ending": 1, "outer_planes_before_relaxing": "Xe, Xe at 3.1 Å", "note": "The lattice lengths are the unstrained crystal's, and the bare levels the strained film's.", "hse06_gap_eV": 6.97, "r2scan_rvv10_gap_without_spin_orbit_coupling_eV": 6.83, "spin_orbit_coupling_included": true, "bare_ionisation_energy_eV": 7.95, "bare_electron_affinity_eV": 0.99}, "fit": "5 cells of Xe(100) on 4 of FeBO₃(10-11), with [031] along [1-210], in 91.8 Å² and 210 atoms; the film is strained by +2.8% and −4.7% in the plane and +2.0% along its normal", "values": {"valence_offset_eV": -0.28, "conduction_offset_eV": 2.95, "work_of_separation_J_per_m2": 0.19, "shortest_distance_across_A": 3.14, "interface_dipole_eV": -0.4, "alignment": "straddling (type I), with the lower conduction edge in FeBO₃ and the higher valence edge in FeBO₃"}, "standard_errors": {}, "definitions": {"valence_offset_eV": "The film's valence edge less the substrate's.", "conduction_offset_eV": "The film's conduction edge less the substrate's.", "work_of_separation_J_per_m2": "The energy to part the interface into two relaxed slabs, with the film still strained.", "shortest_distance_across_A": "The shortest distance between an atom of the substrate and one of the film.", "interface_dipole_eV": "How far joining raises the film's levels against the substrate's, from where a common vacuum level puts them."}, "search": ["the learned potential PET-MAD, with D3's dispersion, relaxed 32 placings, and has a work of separation of 0.16 J/m² for this one", "FeBO₃(10-11) is made neutral by a partly filled outer plane, and ends, before relaxing and in 2 cells of its face, in FeO₂, B₂O₂ at 1.2 Å, Fe₂O₂ at 2.0 Å, O₂ at 2.3 Å", "the potential has no spin, and was given Ga in place of Fe"], "other_endings": [], "bonding": "shortest distance across 3.14 Å (Xe–Fe, the film's atom first); contacts within 1.17 times their covalent radii and 0.7 Å of both atoms' shortest: Xe–Fe 1.1 per nm² at 3.14 Å", "magnetism": ["bulk FeBO₃ is antiferromagnetic, with 4.1 µB on Fe, which came lowest from 6 collinear starts in VASP's r²SCAN before it was relaxed, by 56 meV for each magnetic atom; longer and non-collinear orders weren't tried, and the real crystal's may differ", "in our DFT code's spheres, which differ from VASP's, its magnetic atoms nearest the interface have 3.7 µB on Fe, against 3.7 µB on Fe at the bare face; inside the slab they have 3.8 to 3.9 µB on Fe", "FeBO₃'s cells are counted as magnetic ones, and its slab's moments needn't cancel", "with spins started as in the bulk, the joined cell has 0.0 µB, and its parts 0.0"], "moments_of_the_structures_atoms_bohr_magnetons": [0.13, 0.07, 3.64, 0.01, 0.06, -0.0, -0.15, 0.05, -0.13, -3.7, -3.72, -0.01, -0.02, -0.0, 0.04, -0.01, -0.01, -0.03, -0.01, 3.88, 3.9, -0.01, 0.0, -0.0, 0.0, -0.0, -0.02, 0.02, -0.01, -3.92, -3.83, 0.0, 0.0, 0.0, 0.01, -0.0, -0.0, -0.0, 0.01, 3.93, 3.93, 0.0, -0.0, -0.0, 0.0, 0.0, -0.0, -0.0, 0.0, -3.93, -3.93, -0.0, 0.0, 0.0, -0.0, 0.0, 0.0, 0.0, 0.0, 3.88, 3.93, -0.01, 0.01, 0.0, 0.01, 0.0, -0.0, -0.0, -0.0, -3.92, -3.9, 0.01, 0.03, 0.0, -0.03, 0.0, 0.01, 0.01, -0.01, 3.75, 3.72, -0.05, 0.15, 0.0, 0.15, -0.0, -0.06, -3.69, -0.04, -0.13, 0.13, 0.07, 3.64, 0.01, 0.06, -0.0, -0.15, 0.05, -0.13, -3.7, -3.72, -0.01, -0.02, -0.0, 0.04, -0.01, -0.01, -0.03, -0.01, 3.88, 3.9, -0.01, 0.0, -0.0, 0.0, -0.0, -0.02, 0.02, -0.01, -3.92, -3.83, 0.0, 0.0, 0.0, 0.01, -0.0, -0.0, -0.0, 0.01, 3.93, 3.93, 0.0, -0.0, -0.0, 0.0, 0.0, -0.0, -0.0, 0.0, -3.93, -3.93, -0.0, 0.0, 0.0, -0.0, 0.0, 0.0, 0.0, 0.0, 3.88, 3.93, -0.01, 0.01, 0.0, 0.01, 0.0, -0.0, -0.0, -0.0, -3.92, -3.91, 0.01, 0.04, 0.0, -0.03, 0.0, 0.02, 0.01, -0.01, 3.75, 3.71, -0.06, 0.15, 0.0, 0.15, -0.0, -0.06, -3.66, -0.04, -0.14, 0.0, 0.0, -0.0, -0.0, -0.0, -0.0, 0.0, 0.0, 0.0, -0.0, -0.0, 0.01, -0.0, 0.0, -0.0, -0.0, -0.0, 0.0, 0.0, 0.0, 0.0, -0.0, -0.0, -0.0, 0.0, 0.0, -0.0, 0.0, -0.0, -0.02], "structure": {"cell_A": [[9.228, 0.0, 0.0], [0.0, 9.949, 0.0], [0.0, 0.0, 50.4]], "symbols": "O O Fe B O B O O O Fe Fe O O B O B O O O Fe Fe O O B O B O O O Fe Fe O O B O B O O O Fe Fe O O B O B O O O Fe Fe O O B O B O O O Fe Fe O O B O B O O O Fe Fe O O B O B O O O Fe Fe O O B O B O Fe O O O O Fe B O B O O O Fe Fe O O B O B O O O Fe Fe O O B O B O O O Fe Fe O O B O B O O O Fe Fe O O B O B O O O Fe Fe O O B O B O O O Fe Fe O O B O B O O O Fe Fe O O B O B O O O Fe Fe O O B O B O Fe O O Xe Xe Xe Xe Xe Xe Xe Xe Xe Xe Xe Xe Xe Xe Xe Xe Xe Xe Xe Xe Xe Xe Xe Xe Xe Xe Xe Xe Xe Xe", "substrate_atoms": 180, "positions_from_the_learned_potential_A": [[3.03, 3.52, 7.16], [0.85, 1.07, 7.6], [9.19, 2.69, 7.69], [2.39, 4.12, 8.19], [0.99, 4.21, 8.17], [0.04, 0.1, 8.28], [3.38, 9.79, 8.02], [3.79, 2.03, 9.29], [1.51, 6.73, 9.04], [0.05, 5.67, 9.39], [2.29, 0.66, 9.28], [3.06, 4.55, 9.35], [0.73, 9.52, 9.39], [9.2, 2.28, 10.35], [1.35, 2.28, 10.22], [2.22, 7.15, 10.11], [3.62, 7.21, 10.08], [0.69, 4.85, 11.0], [3.01, 9.88, 10.96], [2.31, 3.72, 11.19], [9.21, 8.66, 11.07], [3.92, 2.6, 11.49], [1.58, 7.51, 11.31], [9.22, 5.21, 12.13], [3.23, 5.25, 12.09], [2.3, 0.24, 12.11], [0.92, 0.26, 12.09], [1.62, 2.96, 12.88], [3.92, 7.93, 12.88], [2.31, 6.74, 13.07], [0.0, 1.76, 13.07], [0.69, 5.55, 13.25], [3.0, 0.57, 13.25], [2.31, 3.28, 14.03], [3.69, 3.28, 14.03], [0.0, 8.25, 14.03], [1.38, 8.25, 14.03], [3.0, 5.98, 14.8], [0.69, 1.0, 14.8], [0.0, 4.79, 14.99], [2.31, 9.76, 14.99], [1.62, 3.6, 15.18], [3.92, 8.57, 15.18], [2.31, 6.3, 15.95], [0.93, 6.3, 15.95], [0.0, 1.32, 15.95], [3.24, 1.32, 15.95], [3.92, 4.03, 16.73], [1.62, 9.0, 16.73], [0.0, 7.81, 16.92], [2.31, 2.83, 16.92], [3.0, 6.62, 17.1], [0.69, 1.64, 17.1], [0.0, 4.35, 17.88], [1.38, 4.35, 17.88], [2.31, 9.32, 17.88], [3.69, 9.32, 17.88], [0.69, 7.05, 18.65], [3.0, 2.07, 18.65], [2.31, 5.86, 18.84], [0.0, 0.88, 18.84], [3.92, 4.67, 19.03], [1.62, 9.64, 19.03], [9.22, 7.38, 19.79], [3.23, 7.36, 19.82], [2.3, 2.41, 19.77], [0.92, 2.37, 19.82], [1.62, 5.02, 20.42], [3.89, 0.11, 20.6], [2.29, 8.91, 20.82], [0.0, 3.9, 20.71], [0.71, 7.69, 20.94], [3.0, 2.77, 20.91], [2.28, 5.35, 21.56], [3.66, 5.34, 21.7], [9.14, 0.47, 21.81], [1.31, 0.41, 21.84], [3.03, 8.03, 22.53], [0.75, 3.07, 22.57], [9.23, 6.96, 22.61], [2.35, 1.95, 22.51], [1.48, 5.59, 22.63], [3.82, 0.89, 22.88], [2.35, 7.51, 23.63], [1.06, 7.78, 23.89], [0.08, 3.5, 23.72], [3.29, 3.41, 23.74], [2.26, 4.92, 24.23], [3.14, 6.55, 24.34], [0.72, 4.09, 24.76], [7.65, 3.52, 7.16], [5.46, 1.07, 7.6], [4.58, 2.69, 7.69], [7.0, 4.12, 8.19], [5.6, 4.21, 8.17], [4.66, 0.1, 8.28], [7.99, 9.79, 8.02], [8.4, 2.03, 9.29], [6.12, 6.73, 9.04], [4.66, 5.67, 9.39], [6.91, 0.66, 9.28], [7.67, 4.55, 9.35], [5.34, 9.52, 9.39], [4.59, 2.28, 10.35], [5.96, 2.28, 10.22], [6.83, 7.15, 10.11], [8.23, 7.21, 10.08], [5.31, 4.85, 11.0], [7.62, 9.88, 10.96], [6.92, 3.72, 11.19], [4.6, 8.66, 11.07], [8.54, 2.6, 11.49], [6.2, 7.51, 11.31], [4.61, 5.21, 12.13], [7.84, 5.25, 12.09], [6.92, 0.24, 12.11], [5.54, 0.26, 12.09], [6.23, 2.96, 12.88], [8.54, 7.93, 12.88], [6.92, 6.74, 13.07], [4.61, 1.76, 13.07], [5.3, 5.55, 13.25], [7.61, 0.57, 13.25], [6.92, 3.28, 14.03], [8.3, 3.28, 14.03], [4.61, 8.25, 14.03], [5.99, 8.25, 14.03], [7.61, 5.98, 14.8], [5.3, 1.0, 14.8], [4.61, 4.79, 14.99], [6.92, 9.76, 14.99], [6.23, 3.6, 15.18], [8.54, 8.57, 15.18], [6.92, 6.3, 15.95], [5.54, 6.3, 15.95], [4.61, 1.32, 15.95], [7.85, 1.32, 15.95], [8.54, 4.03, 16.73], [6.23, 9.0, 16.73], [4.61, 7.81, 16.92], [6.92, 2.83, 16.92], [7.61, 6.62, 17.1], [5.3, 1.64, 17.1], [4.61, 4.35, 17.88], [5.99, 4.35, 17.88], [6.92, 9.32, 17.88], [8.3, 9.32, 17.88], [5.3, 7.05, 18.65], [7.61, 2.07, 18.65], [6.92, 5.86, 18.84], [4.61, 0.88, 18.84], [8.54, 4.67, 19.03], [6.23, 9.64, 19.03], [4.61, 7.38, 19.79], [7.84, 7.36, 19.82], [6.91, 2.41, 19.77], [5.53, 2.37, 19.82], [6.23, 5.02, 20.42], [8.51, 0.11, 20.6], [6.91, 8.91, 20.82], [4.61, 3.9, 20.71], [5.32, 7.69, 20.94], [7.61, 2.77, 20.91], [6.9, 5.35, 21.56], [8.27, 5.34, 21.7], [4.52, 0.47, 21.81], [5.93, 0.41, 21.84], [7.65, 8.03, 22.52], [5.37, 3.07, 22.56], [4.6, 6.96, 22.61], [6.96, 1.95, 22.5], [6.1, 5.59, 22.62], [8.43, 0.89, 22.87], [6.96, 7.51, 23.62], [5.68, 7.78, 23.88], [4.69, 3.5, 23.71], [7.91, 3.41, 23.75], [6.88, 4.92, 24.21], [7.75, 6.55, 24.33], [5.34, 4.09, 24.75], [7.73, 9.37, 43.24], [8.67, 6.37, 40.03], [7.75, 9.36, 36.82], [8.67, 6.37, 33.69], [7.76, 9.37, 30.45], [8.71, 6.39, 27.5], [0.35, 3.4, 43.24], [1.29, 0.4, 40.03], [0.37, 3.39, 36.82], [1.29, 0.4, 33.69], [0.36, 3.35, 30.52], [1.23, 0.42, 26.49], [4.04, 1.42, 43.24], [4.98, 8.36, 40.03], [4.06, 1.4, 36.82], [4.98, 8.36, 33.69], [4.02, 1.35, 30.43], [4.9, 8.39, 27.21], [5.88, 5.39, 43.24], [6.82, 2.39, 40.03], [5.91, 5.38, 36.82], [6.83, 2.39, 33.69], [5.9, 5.37, 30.52], [6.87, 2.38, 27.34], [2.19, 7.38, 43.24], [3.13, 4.38, 40.03], [2.21, 7.37, 36.82], [3.14, 4.38, 33.69], [2.23, 7.39, 30.5], [3.12, 4.34, 27.47]], "relaxed_positions_A": [[3.03, 3.52, 7.16], [0.85, 1.07, 7.6], [9.19, 2.69, 7.69], [2.39, 4.12, 8.19], [0.99, 4.21, 8.17], [0.04, 0.1, 8.28], [3.38, 9.79, 8.02], [3.79, 2.03, 9.29], [1.51, 6.73, 9.04], [0.05, 5.67, 9.39], [2.29, 0.66, 9.28], [3.06, 4.55, 9.35], [0.73, 9.52, 9.39], [9.2, 2.28, 10.35], [1.35, 2.28, 10.22], [2.22, 7.15, 10.11], [3.62, 7.21, 10.08], [0.69, 4.85, 11.0], [3.01, 9.88, 10.96], [2.31, 3.72, 11.19], [9.21, 8.66, 11.07], [3.92, 2.6, 11.49], [1.58, 7.51, 11.31], [9.22, 5.21, 12.13], [3.23, 5.25, 12.09], [2.3, 0.24, 12.11], [0.92, 0.26, 12.09], [1.62, 2.96, 12.88], [3.92, 7.93, 12.88], [2.31, 6.74, 13.07], [0.0, 1.76, 13.07], [0.69, 5.55, 13.25], [3.0, 0.57, 13.25], [2.31, 3.28, 14.03], [3.69, 3.28, 14.03], [0.0, 8.25, 14.03], [1.38, 8.25, 14.03], [3.0, 5.98, 14.8], [0.69, 1.0, 14.8], [0.0, 4.79, 14.99], [2.31, 9.76, 14.99], [1.62, 3.6, 15.18], [3.92, 8.57, 15.18], [2.31, 6.3, 15.95], [0.93, 6.3, 15.95], [0.0, 1.32, 15.95], [3.24, 1.32, 15.95], [3.92, 4.03, 16.73], [1.62, 9.0, 16.73], [0.0, 7.81, 16.92], [2.31, 2.83, 16.92], [3.0, 6.62, 17.1], [0.69, 1.64, 17.1], [0.0, 4.35, 17.88], [1.38, 4.35, 17.88], [2.31, 9.32, 17.88], [3.69, 9.32, 17.88], [0.69, 7.05, 18.65], [3.0, 2.07, 18.65], [2.31, 5.86, 18.84], [0.0, 0.88, 18.84], [3.92, 4.67, 19.03], [1.62, 9.64, 19.03], [9.23, 7.37, 19.81], [3.24, 7.36, 19.82], [2.3, 2.39, 19.79], [0.93, 2.37, 19.83], [1.62, 5.03, 20.49], [3.92, 0.12, 20.62], [2.3, 8.9, 20.84], [0.01, 3.89, 20.77], [0.7, 7.67, 20.97], [3.0, 2.73, 20.93], [2.29, 5.35, 21.64], [3.65, 5.34, 21.76], [9.16, 0.46, 21.82], [1.32, 0.4, 21.86], [3.03, 8.1, 22.54], [0.7, 3.08, 22.6], [9.23, 6.96, 22.73], [2.35, 1.94, 22.59], [1.5, 5.6, 22.73], [3.82, 0.85, 22.89], [2.38, 7.6, 23.66], [1.1, 7.88, 23.93], [0.03, 3.51, 23.74], [3.25, 3.38, 23.8], [2.3, 4.94, 24.38], [3.17, 6.65, 24.34], [0.64, 4.15, 24.77], [7.65, 3.52, 7.16], [5.46, 1.07, 7.6], [4.58, 2.69, 7.69], [7.0, 4.12, 8.19], [5.6, 4.21, 8.17], [4.66, 0.1, 8.28], [7.99, 9.79, 8.02], [8.4, 2.03, 9.29], [6.12, 6.73, 9.04], [4.66, 5.67, 9.39], [6.91, 0.66, 9.28], [7.67, 4.55, 9.35], [5.34, 9.52, 9.39], [4.59, 2.28, 10.35], [5.96, 2.28, 10.22], [6.83, 7.15, 10.11], [8.23, 7.21, 10.08], [5.31, 4.85, 11.0], [7.62, 9.88, 10.96], [6.92, 3.72, 11.19], [4.6, 8.66, 11.07], [8.54, 2.6, 11.49], [6.2, 7.51, 11.31], [4.61, 5.21, 12.13], [7.84, 5.25, 12.09], [6.92, 0.24, 12.11], [5.54, 0.26, 12.09], [6.23, 2.96, 12.88], [8.54, 7.93, 12.88], [6.92, 6.74, 13.07], [4.61, 1.76, 13.07], [5.3, 5.55, 13.25], [7.61, 0.57, 13.25], [6.92, 3.28, 14.03], [8.3, 3.28, 14.03], [4.61, 8.25, 14.03], [5.99, 8.25, 14.03], [7.61, 5.98, 14.8], [5.3, 1.0, 14.8], [4.61, 4.79, 14.99], [6.92, 9.76, 14.99], [6.23, 3.6, 15.18], [8.54, 8.57, 15.18], [6.92, 6.3, 15.95], [5.54, 6.3, 15.95], [4.61, 1.32, 15.95], [7.85, 1.32, 15.95], [8.54, 4.03, 16.73], [6.23, 9.0, 16.73], [4.61, 7.81, 16.92], [6.92, 2.83, 16.92], [7.61, 6.62, 17.1], [5.3, 1.64, 17.1], [4.61, 4.35, 17.88], [5.99, 4.35, 17.88], [6.92, 9.32, 17.88], [8.3, 9.32, 17.88], [5.3, 7.05, 18.65], [7.61, 2.07, 18.65], [6.92, 5.86, 18.84], [4.61, 0.88, 18.84], [8.54, 4.67, 19.03], [6.23, 9.64, 19.03], [4.62, 7.37, 19.81], [7.85, 7.36, 19.82], [6.92, 2.39, 19.78], [5.54, 2.37, 19.83], [6.24, 5.03, 20.47], [8.53, 0.12, 20.61], [6.92, 8.9, 20.83], [4.62, 3.89, 20.77], [5.31, 7.67, 20.97], [7.61, 2.73, 20.93], [6.9, 5.35, 21.62], [8.26, 5.34, 21.75], [4.55, 0.45, 21.82], [5.94, 0.41, 21.86], [7.66, 8.12, 22.52], [5.31, 3.08, 22.6], [4.6, 6.96, 22.73], [6.97, 1.95, 22.58], [6.11, 5.61, 22.7], [8.44, 0.85, 22.89], [7.0, 7.61, 23.64], [5.72, 7.89, 23.91], [4.64, 3.52, 23.73], [7.86, 3.38, 23.79], [6.92, 4.95, 24.34], [7.78, 6.65, 24.32], [5.27, 4.17, 24.75], [7.74, 9.37, 43.15], [8.68, 6.37, 39.93], [7.76, 9.36, 36.72], [8.68, 6.37, 33.6], [7.78, 9.42, 30.42], [8.76, 6.47, 27.53], [0.36, 3.4, 43.15], [1.3, 0.4, 39.93], [0.38, 3.39, 36.72], [1.3, 0.4, 33.6], [0.39, 3.39, 30.51], [1.42, 0.68, 26.08], [4.05, 1.41, 43.15], [4.99, 8.36, 39.93], [4.07, 1.4, 36.72], [4.99, 8.36, 33.6], [4.04, 1.4, 30.37], [4.93, 8.34, 27.24], [5.89, 5.39, 43.15], [6.83, 2.39, 39.93], [5.92, 5.38, 36.72], [6.84, 2.39, 33.6], [5.92, 5.36, 30.46], [6.96, 2.4, 27.31], [2.2, 7.38, 43.15], [3.14, 4.38, 39.93], [2.23, 7.37, 36.72], [3.15, 4.38, 33.6], [2.27, 7.38, 30.52], [3.09, 4.44, 27.38]], "largest_force_eV_per_A": 0.072}, "notes_on_the_results": {"warnings": ["FeBO₃'s bare levels, and so the dipole, are those of its partly filled plane, and may be far from a real surface's. So may the line-up, where the crystals hardly bond.", "The joined cell has rearranged, moving an atom of O in FeBO₃ by 2.2 Å and an atom of Xe in Xe by 1.3 Å, and another search could end elsewhere.", "Alone, the slab of FeBO₃ has rearranged, moving an atom of O by 2.2 Å, much as in the joined cell. Its bare levels are that slab's, and the work is measured against it."]}, "run_times": ["structure search with the learned potential PET-MAD and D3 (210 atoms): 610 s on 16 vCPUs (Intel Xeon).", "r²SCAN+rVV10 potentials and edges of a bulk crystal in our DFT code, 2 runs (1 to 10 atoms): 4 to 12 s each on 16 vCPUs (AMD EPYC).", "HSE06 band edges of a bulk crystal in our DFT code, 2 runs (1 to 10 atoms): 6 to 19 s each on 16 vCPUs (AMD EPYC).", "r²SCAN+rVV10 relaxation of a slab in our DFT code, 3 runs (30 to 210 atoms): 28 to 1,714 s each on 16 vCPUs (Intel Xeon).", "r²SCAN+rVV10 single point of a slab in our DFT code, 3 runs (30 to 210 atoms): 18 to 234 s each on 16 vCPUs (Intel Xeon)."]}